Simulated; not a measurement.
{"property": "segregation of a dopant, solute or vacancy to a planar fault", "host": "ZnO", "host_structure": "wurtzite", "fault": "I2 stacking fault on (0 0 0 1)", "guest": "S on a site of O, neutral", "series": ["Guests on sites of O at the I2 stacking fault on (0 0 0 1) in wurtzite ZnO"], "definition": "A segregation energy is that of the cell with the guest at a site, less that with it at the reference, 12.7 Å from the fault's middle. A negative one means that the fault binds the guest. The record is for this charge alone, which needn't be the stable one.", "method": "r²SCAN, with plane waves and PAW, in a fixed periodic cell of 240 sites, in which the faults lie 26 Å apart and the guest 11.2 Å from its images. The learned potential PET-MAD, which knows no charge, relaxed 24 starts, with the guest or its neighbours pushed off each site. r²SCAN relaxed every atom, from each ideal site, shaken and without symmetry. The plane waves faded out smoothly about a cutoff of 540 eV, with Gaussian smearing of 0.01 eV, and energies are taken to zero width. The k-mesh was 2×2×1, shifted off Γ. The DFT code's search for lower electronic states ran on each final structure, and included magnetic ones. HSE06 and PBEsol repeated the main sites as single points on r²SCAN's structures, at 510 and 510 eV. The structures were scaled by 0.999 for PBEsol, which brings the pure host to that functional's own volume. There is no spin–orbit coupling, and no vibration or temperature. Neighbours are listed out to 2.40 Å, or to 1.22 times the nearest one's distance if that is more.", "known_errors": "No segregation energy has been checked against a measurement. Wider or longer cells moved ten guests' energies by 0.003 eV (3%) on average, and at most by 0.019. A search with about three times the starts, and harder shakes, changed one of 32 cases drawn at random by over 0.01 eV: an interstitial H, by 0.08. None of those guests had a lone pair.", "segregation_energy_on_the_site_nearest_the_fault's_middle_eV": {"r2SCAN": -0.093, "HSE06": -0.108, "PBEsol": -0.075}, "agreement": "The methods agree on the sign. They span 0.033, or 36% of their mean size.", "sites": [{"height_ang": -0.32, "segregation_energy_eV": {"r2SCAN": -0.093, "HSE06": -0.108, "PBEsol": -0.075}, "r2SCAN": {"without_the_guest": {"stacking": "cubic", "neighbours_ang": "3 Zn at 1.972, 1 Zn at 1.982", "bader_charge_e": -1.28}, "neighbours_ang": "3 Zn at 2.240, 1 Zn at 2.257", "move_off_the_site_ang": 0.01, "bader_charge_e": -0.99, "gap_on_a_mesh_that_misses_the_band_edges_eV": 1.81}}, {"height_ang": 2.3, "segregation_energy_eV": {"r2SCAN": -0.041, "HSE06": -0.053, "PBEsol": -0.032}, "r2SCAN": {"without_the_guest": {"stacking": "cubic", "neighbours_ang": "3 Zn at 1.972, 1 Zn at 1.982", "bader_charge_e": -1.29}, "neighbours_ang": "3 Zn at 2.240, 1 Zn at 2.253", "move_off_the_site_ang": 0.02, "bader_charge_e": -1.0, "gap_on_a_mesh_that_misses_the_band_edges_eV": 1.84}}, {"height_ang": -2.93, "segregation_energy_eV": {"r2SCAN": -0.05}, "r2SCAN": {"without_the_guest": {"stacking": "hexagonal", "neighbours_ang": "3 Zn at 1.972, 1 Zn at 1.977", "bader_charge_e": -1.29}, "neighbours_ang": "3 Zn at 2.240, 1 Zn at 2.255", "move_off_the_site_ang": 0.0, "bader_charge_e": -0.99, "gap_on_a_mesh_that_misses_the_band_edges_eV": 1.77}}, {"height_ang": 4.91, "segregation_energy_eV": {"r2SCAN": 0.004}, "r2SCAN": {"without_the_guest": {"stacking": "hexagonal", "neighbours_ang": "3 Zn at 1.971, 1 Zn at 1.977", "bader_charge_e": -1.29}, "neighbours_ang": "3 Zn at 2.240, 1 Zn at 2.251", "move_off_the_site_ang": 0.01, "bader_charge_e": -1.0, "gap_on_a_mesh_that_misses_the_band_edges_eV": 1.85}}, {"height_ang": -10.75, "segregation_energy_eV": {"r2SCAN": 0.0}, "r2SCAN": {"without_the_guest": {"stacking": "hexagonal", "neighbours_ang": "3 Zn at 1.971, 1 Zn at 1.977", "bader_charge_e": -1.29}, "neighbours_ang": "3 Zn at 2.240, 1 Zn at 2.254", "move_off_the_site_ang": 0.02, "bader_charge_e": -1.0, "gap_on_a_mesh_that_misses_the_band_edges_eV": 1.8}}, {"height_ang": 12.73, "role": "the reference", "stands_at_eV": 0.0, "r2SCAN": {"without_the_guest": {"stacking": "hexagonal", "neighbours_ang": "3 Zn at 1.971, 1 Zn at 1.977", "bader_charge_e": -1.29}, "neighbours_ang": "3 Zn at 2.240, 1 Zn at 2.254", "move_off_the_site_ang": 0.02, "bader_charge_e": -1.0, "gap_on_a_mesh_that_misses_the_band_edges_eV": 1.82}}], "change_in_the_fault's_energy_for_each_percent_of_those_sites_mJ_per_m2": {"about": "It's an estimate for dilute guests spread at random, with no segregation. One part sums the energies on the 4 atomic planes of O nearest the fault, and is uncertain by about 0.4, from the reference alone. The other is from the fault's own stress, as each per cent changes the lattice by +0.167%, taken as alike along all axes.", "r2SCAN": -1.1, "its_parts": {"from_the_sites": -3.2, "from_the_lattice": 2.1}}, "relaxation_volume_at_the_reference_from_the_cell's_pressure_r2SCAN_ang3": 11.8, "clean_fault_r2SCAN": {"energy_mJ_per_m2": 68.4, "expansion_along_the_normal_ang": 0.025, "volume_for_each_site_ang3": 11.82}, "perfect_crystal_r2SCAN": {"space_group": "P6_3mc (186)", "unstrained_cell_to_which_the_indices_refer": {"a_ang": 3.236, "b_ang": 3.236, "c_ang": 5.212, "alpha": 90.0, "beta": 90.0, "gamma": 120.0}, "bulk_modulus_at_fixed_shape_and_sites_GPa": 150, "unstrained_gap_eV": 1.26}, "structures_r2SCAN": {"about": "The atoms are those nearest the guest, in Å from it, with z along the fault's normal.", "cell_ang": [[9.707, -5.604, 0.0], [0.0, 11.208, 0.0], [-1.618, -0.934, 26.083]], "at_a_height_of_-0.32_ang": ["S 0.000 0.000 0.000", "Zn 1.833 1.058 0.734", "Zn 0.000 -2.117 0.734", "Zn -1.833 1.058 0.734", "Zn 0.000 -0.001 -2.257", "O 0.000 1.917 -2.689", "O -1.661 -0.960 -2.689", "O 1.661 -0.960 -2.688", "O 1.669 0.963 2.700", "O 0.001 -1.927 2.700", "O -1.668 0.963 2.700", "O -1.667 2.869 0.007", "O 1.667 2.869 0.007", "O 3.319 0.009 0.007", "O -1.651 -2.879 0.007", "O 1.652 -2.879 0.007", "O -3.319 0.009 0.007"], "at_the_reference": ["S 0.000 0.000 0.000", "Zn -1.828 1.055 0.749", "Zn 0.000 -2.111 0.749", "Zn 1.828 1.055 0.749", "Zn 0.000 -0.001 -2.254", "Zn 0.000 0.000 3.218", "O 1.660 0.958 -2.683", "O -1.660 0.958 -2.683", "O 0.000 -1.918 -2.683", "O -1.660 0.958 2.705", "O 0.000 -1.916 2.705", "O 1.659 0.958 2.705", "O 1.670 2.865 0.020", "O 3.316 0.013 0.020", "O -1.670 2.865 0.020", "O -1.646 -2.879 0.020", "O 1.646 -2.879 0.020", "O -3.317 0.013 0.020"]}, "run_times": ["r²SCAN relaxation of the perfect crystal, in the DFT code (4 atoms): 13 s on 8 vCPUs (AMD EPYC).", "r²SCAN relaxation of a fault, with single points of it and of the perfect crystal, in the DFT code (20 atoms): 61 s on 16 vCPUs (AMD EPYC).", "a search of a guest's sites and forms on the learned potential PET-MAD (240 atoms): 189 s on 16 vCPUs (AMD EPYC).", "r²SCAN runs of the wide cell without a guest, in the DFT code, 2 runs (240 atoms): 20 to 207 s each on 16 vCPUs (AMD EPYC).", "r²SCAN relaxation and single point of a guest at one site, in the DFT code, 6 runs (240 atoms): 461 to 936 s each on 16 vCPUs (AMD EPYC, Intel Xeon).", "HSE06 single points on r²SCAN's structures, in the DFT code (240 atoms): 3,266 s on 32 vCPUs (AMD EPYC 9755).", "PBEsol search for the perfect crystal's volume, in the DFT code (4 atoms): 4 s on 8 vCPUs (AMD EPYC).", "PBEsol single points on r²SCAN's structures, in the DFT code, 3 runs (240 atoms): 325 to 497 s each on 16 vCPUs (AMD EPYC 9755, Intel Xeon, Intel Xeon 6975P-C)."]}